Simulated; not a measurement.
{"reaction": "SnHCl3 + BH3 → SnH2Cl2 + BH2Cl", "what": "Exchange of ligands in the gas: Cl on Sn changes places with H on the B of BH3.", "about": "One reaction of two uncharged molecules in the gas. The first is a precursor for atomic layer or chemical vapour deposition, a fragment of one or the product of its earlier exchanges, and the other a co-reactant, etchant, by-product or radical that it may meet. Such reactions run where doses overlap, and are only analogues of those on a surface. The reaction was listed by rule, so the same pair may react faster in another way, and its molecules may never have been made. Each is taken as a monomer, though some, such as BH3 and many of Al's, dimerise. Formulas show which atoms are joined, and no multiple bonds.", "method": {"program": "PySCF 2.15.1, in Gaussian basis sets with density fitting. Elements beyond Kr have scalar-relativistic core potentials, and lighter ones no relativity.", "search": "The learned potential OrbMol-v2 searched each molecule's shapes, conformers and spins. It sought the path from random guesses with the bonds half made, and by drawing the free molecules together, and followed each saddle down on both sides. Isomers of one complex are taken to interconvert freely.", "structures": "The lowest few forms of each molecule and the lowest path's saddles were relaxed in ωB97X-D3(BJ), in def2-TZVP with def2-SVP on C and H. So were that path's intermediates, and the reactants' complex and the deepest one where the potential binds them by over 34 kJ/mol, in one whole spin. That functional also gave the harmonic vibrations (by finite differences), the dipoles, the Mayer bond orders and the Hirshfeld charges, whose free atoms are spherical, spin-restricted Hartree–Fock ones.", "energies": "Single points on those structures in def2-TZVPD, with no counterpoise correction. ωB97M-V is the main method, and each molecule has the spin that is lowest in it. Open shells are unrestricted, and so is a singlet saddle, pair's complex or molecule with a partly filled d shell, where ωB97X-D3(BJ) finds that lower. Those states were tested for stability only in that functional, from which the others start. The d⁰ molecules of Cr, Ru and Os were tested too, unless a doubt says otherwise, but are taken as open shells only where all four functionals prefer that by 8 kJ/mol or more, since exact exchange favours it. Other singlet molecules are restricted and untested. r²SCAN has no exact exchange, and usually puts barriers too low. Spin–orbit coupling is left out, but for the levels of free O, OH and halogen atoms, which are from separate first-order PBE0 runs in our DFT code.", "CCSD(T)": "On restricted Hartree–Fock orbitals with a frozen core, in def2-TZVPP, plus MP2's change on going to def2-QZVPP. It isn't extrapolated to a complete basis. Transition metals' outer s and p shells, and the d shells of Ga to Br and In to I, are correlated in these valence bases with no counterpoise correction, which overbinds their saddles and complexes (by up to 26 kJ/mol, or 39%, in a few tests in MP2).", "thermal_terms": "Ideal gases at 1 bar, of rigid rotors with unscaled harmonic vibrations, each in one conformer. The entropy of modes under about 100 cm⁻¹ is damped by Grimme's formula. All the methods share these terms.", "rates": "Transition-state theory from the free reactants over each saddle, with Eckart's tunnelling. That is in series with their meeting, as hard spheres 5 Å across, and with the products' parting, by detailed balance with such a meeting (or for a single product, with its falling apart at kT/h). They're forward rates, in the limit of high pressure, with any complex in a steady state. An error of 10 kJ/mol changes one eightfold at 300 °C. The shared entropies' error can be tenfold too, and isn't in the spread."}, "known_errors": ["Against measurements on small molecules, ωB97M-V missed three of our five marks. Its reaction enthalpies are off by 7 kJ/mol on average (8%) in 27 cases with no transition metal, which passed, and by 20 (24%) in 14 with one, which missed. Its 16 rates of abstraction are off threefold on average, which passed. Its 12 other rates are off twentyfold, and their changes between like cases by 106%, which missed. The worst are its only two of transition metals: Ti(NMe2)4 with NH3 is ten million times too slow, for no known reason, and Fe(CO)4 with H2, which changes spin, 20,000 times too fast. Its 20 activation energies are off by 7 kJ/mol (42%), which missed. In that order CCSD(T), which lacks that Ti case, is off by 6%, 16%, elevenfold, eightfold and 21%. Four more cases have no calculated rate. Nearly all the rates are of silanes and germanes, and none is of Mo, W, Ru, Rh or Ir, nor of an exchange between centres, a silylation, an addition to an oxo or a transfer of O.", "In 47 random cases with a rate, most of them small, a separate search from other random starts gave one over ten times higher in 1 (2%), by 300,000 times, and over ten times lower in 2.", "DFT refines only the potential's lowest saddle for a stage, unless that fails. "], "molecules": {"SnHCl3": {"spin": "singlet", "reacting_bonds": ["Sn–Cl 2.29 Å, order 1.01"], "charges_e": ["Sn +0.55"], "dipole_D": 2.09, "symmetry_number": 3}, "BH3": {"spin": "singlet", "reacting_bonds": ["B–H 1.20 Å, order 0.98"], "charges_e": ["B +0.18"], "dipole_D": 0.0, "symmetry_number": 6}, "SnH2Cl2": {"spin": "singlet", "reacting_bonds": ["Sn–H 1.69 Å, order 0.93"], "charges_e": ["Sn +0.52"], "dipole_D": 2.67, "symmetry_number": 2}, "BH2Cl": {"spin": "singlet", "reacting_bonds": ["B–Cl 1.74 Å, order 1.32"], "charges_e": ["B +0.17"], "dipole_D": 0.64, "symmetry_number": 2}}, "reaction_enthalpy_at_298_K_kJ_mol": {"ωB97M-V": -21.9, "PW6B95-D3(BJ)": -22.8, "PBE0-D3(BJ)": -24.6, "r²SCAN-D4": -22.8, "CCSD(T)": -17.8, "range": "6.8 kJ/mol, 31% of their mean size", "signs": "agree"}, "of_which_zero_point_kJ_mol": 1.8, "reaction_entropy_at_298_K_J_mol_K": 16.7, "ωB97M-V_reaction_free_energy_at_1_bar_kJ_mol": {"100 °C": -28.3, "200 °C": -30.1, "300 °C": -31.9, "400 °C": -33.8}, "paths": [{"whole_spin": "singlet", "tries": 192, "path": "The lowest found. A lower one may exist.", "stages": [{"saddle_between": "the reactants' complex and the products' complex, by descents in DFT", "imaginary_mode_cm-1": "96i", "enthalpy_over_the_free_reactants_at_298_K_kJ_mol": {"ωB97M-V": 1.7, "PW6B95-D3(BJ)": -9.8, "PBE0-D3(BJ)": -16.3, "r²SCAN-D4": -14.5, "CCSD(T)": 2.6, "range": "18.9 kJ/mol, 210% of their mean size", "signs": "differ"}, "of_which_zero_point_kJ_mol": 12.7, "entropy_at_298_K_J_mol_K": -146.1, "parting": ["Sn–Cl 2.51 Å, order 0.53", "B–H 1.27 Å, order 0.62"], "forming": ["Sn–H 1.96 Å, order 0.33", "B–Cl 1.97 Å, order 0.76"], "other_bonds_between_the_two": ["Sn–B 2.63 Å, order 0.20"], "charge_on_the_first_reactants_atoms_e": 0.17, "structure_Å": "Sn 0.00 0.00 0.00; Cl 1.42 -0.35 -1.77; Cl 0.16 -2.44 0.59; Cl 0.82 2.05 0.68; H -1.64 0.07 -0.38; B -0.35 -1.41 2.19; H 0.31 -1.78 3.12; H 0.09 -0.24 1.95; H -1.55 -1.39 2.25"}], "lowest_complexes_found": [{"what": "the reactants' complex", "enthalpy_over_the_free_reactants_at_298_K_kJ_mol": {"ωB97M-V": -39.9, "PW6B95-D3(BJ)": -52.6, "PBE0-D3(BJ)": -63.0, "r²SCAN-D4": -63.3, "range": "23.4 kJ/mol, 43% of their mean size", "signs": "agree"}, "entropy_at_298_K_J_mol_K": -122.2, "parting": ["Sn–Cl 2.28 Å, order 1.05", "B–H 1.28 Å, order 0.59"], "forming": ["Sn–H 1.94 Å, order 0.35", "B–Cl 3.70 Å, order 0.00"], "other_bonds_between_the_two": ["Sn–B 2.33 Å, order 0.40", "H–B 1.26 Å, order 0.66"], "charge_on_the_first_reactants_atoms_e": 0.15}]}], "rates": {"°C": [100, 200, 300, 400], "log10_rate_constant_cm3_per_molecule_and_s": {"ωB97M-V": [-14.3, -14.0, -13.9, -13.7], "PW6B95-D3(BJ)": [-12.7, -12.8, -12.8, -12.8], "PBE0-D3(BJ)": [-11.8, -12.1, -12.2, -12.3], "r²SCAN-D4": [-12.0, -12.3, -12.4, -12.5], "CCSD(T)": [-14.4, -14.2, -14.0, -13.8], "range": [2.6, 2.1, 1.8, 1.5]}, "ωB97M-V_log10_chance_per_collision": [-5.1, -4.9, -4.7, -4.6], "ωB97M-V_limited_at_300_°C_by": "a saddle", "ωB97M-V_tunnelling_factor_at_the_highest_saddle": [1.0, 1.0, 1.0, 1.0]}, "doubts": ["Some of these results are doubtful; see the notes after them."], "notes_on_the_results": {"doubts": ["Its highest saddle lies below the free reactants in electronic energy, where transition-state theory overstates the rate. No barrier was sought on the way into the complex before it."]}, "run_times": ["search over shapes, conformers and spins, with the learned potential OrbMol-v2, 4 runs (4 to 5 atoms): 12 to 18 s each on 4 vCPUs (AMD EPYC).", "ωB97X-D3(BJ) relaxations and vibrations, and single points in four functionals, in PySCF (5 atoms): 115 s on 8 vCPUs (Intel Xeon).", "ωB97X-D3(BJ) relaxations and vibrations, and single points in four functionals, in PySCF, 3 runs (4 to 5 atoms): 14 to 122 s each on 4 vCPUs (AMD EPYC).", "search for a reaction's path, with the learned potential OrbMol-v2, 2 runs (9 atoms): 164 to 359 s each on 16 vCPUs (AMD EPYC).", "ωB97X-D3(BJ) saddle search and vibrations, and single points in four functionals, in PySCF (9 atoms): 1,766 s on 8 vCPUs (Intel Xeon).", "ωB97X-D3(BJ) relaxation of a complex, its vibrations, and single points in four functionals, in PySCF (9 atoms): 427 s on 8 vCPUs (Intel Xeon).", "CCSD(T) in a triple-zeta basis, and MP2 in that and a quadruple-zeta one, in PySCF, 2 runs (5 to 9 atoms): 93 to 1,182 s each on 8 vCPUs (AMD EPYC, Intel Xeon).", "CCSD(T) in a triple-zeta basis, and MP2 in that and a quadruple-zeta one, in PySCF, 3 runs (4 to 5 atoms): 5 to 123 s each on 4 vCPUs (AMD EPYC)."]}